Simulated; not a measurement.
{"material": "Pm-3m LaB₆(111) on Cm InGa₃N₄(010) [wurtzite (11-20)]", "family": "metals on semiconductors and insulators", "design": {"substrate": "InGa3N4", "film": "LaB6", "fit": 1}, "method": "One abrupt interface between two stoichiometric slabs in vacuum, at 0 K, with the film strained to the substrate. Indices are on the axes of each space group's standard setting. Each crystal was relaxed beforehand in r²SCAN+rVV10 in VASP. The learned potential PET-MAD ranked its faces and endings, and with D3 chose the arrangement, and but for magnetic metals and some other magnets set the film's thinning and inner displacements and each slab's far face, which DFT holds as they are. r²SCAN+rVV10 in our DFT code (PAW, 480 eV, dipole correction) relaxed up to 6 Å on each side of the interface, and the same atoms of each slab alone, for up to three pairs of endings. The values are those of the pair with the highest work of separation less the cost of its two cuts, which is the potential's less what the bare slabs gain in DFT. Band edges are those of the unstrained bulk crystals in HSE06, plus any spin–orbit shift from r²SCAN in VASP, lined up by the atoms' potentials in each slab's middle, and followed to the interface along any field there.", "check_against_measurements": {"summary": "The barriers were compared with published measurements on 249 pairs, whatever face was measured and with a pair's two barriers related by its measured gap, and were 0.45 eV off for electrons and 0.53 for holes (root mean square), with the largest misses on wide gaps. Their differences between two substrates under one metal beat predicting none, though for electrons only narrowly without the gaps of over 5 eV, but those between two metals on one substrate didn't: they were 0.44 eV off against 0.38, though 70% of those measured at 0.2 eV or more had the right sign. The works were compared with those of 62 pairs, mostly from liquid drops on ceramics or glass and then raised by 28% (the median by which the solid metals' calculated surface energies exceed their liquids' measured surface tensions), and were 0.76 J/m² too high on average, most of all on nitrides, SiC and diamond, and their differences were worse than predicting none (1.04 against 0.54 J/m²). The dipole is unchecked. Where two metals' barriers were calculated to differ by 0.65 eV or more, the measured difference was typically a third of that, so a ranking of metals is the calculation's, and may not hold in real contacts. The 25 electron barriers that were calculated at 0.6 eV or less, with 1.5 eV or more for holes, were 0.5 eV too low on average. About a fifth of the library was added after this comparison: most of its magnets, ordered alloys and semimetals, every crystal of over 24 atoms, and those with Pr, Nd or a noble gas. Eleven electron barriers with those metals, seven of them Cr's, were then 0.77 eV off, or 0.43 without Cr on BN, which was 2.2 eV too low. Three more were stopped unfinished.", "properties": {"electron barrier": {"bar": "missed, with an error in a change of substrate of 0.63 eV, against a bar of 0.40 and 1.31 for predicting no change", "least_change_taken_as_resolved": "0.65 eV"}, "hole barrier": {"bar": "missed, with an error in a change of substrate of 0.80 eV, against a bar of 0.40 and 1.71 for predicting no change", "least_change_taken_as_resolved": "0.8 eV"}}, "failed": {"a barrier's change between two metals on one substrate": "an error of 0.44 eV, against a bar of 0.40 and 0.38 for predicting no change", "work of separation": "an error in a change of 1.04 J/m², against a bar of 0.45 and 0.54 for predicting no change"}}, "known_limit": "Against measurements of liquid metals on crystals with a gap, this method's works of separation did worse than predicting no change. They are those of ideal, clean faces, and can be many times the measured ones, above all on diamond, SiC and nitrides. Our DFT code often warns that a k-mesh, which is shifted off Γ, lacks the crystal's symmetry. For 107 bulk crystals with that warning, the HSE06 gaps were within 0.1 eV of VASP's. Its effect on the slabs is untested.", "warnings": ["InGa₃N₄ is a small ordered cell, which stands for a crystal whose mixed atoms are usually disordered. Its gap and band edges may differ from a random one's by a few tenths of an eV.", "Nothing tests how far the two crystals would react in time, or whether this interface could be grown. Other faces, endings or oxygen contents can give very different values."], "caution": "Some of these results are doubtful; see the notes after them.", "substrate": {"formula": "InGa3N4", "space_group": "Cm", "lattice_lengths_A": [12.058, 3.263, 5.677], "face": "(010)", "cells_in_the_ending": 1, "outer_planes_before_relaxing": "InGa₃N₄, InGa₃N₄ at 1.6 Å", "on_the_relaxed_bare_face": "each element's outermost atom lies at a depth of 0.0 Å for N, 0.1 Å for In and 0.4 Å for Ga", "hse06_gap_eV": 2.19, "r2scan_rvv10_gap_without_spin_orbit_coupling_eV": 1.36, "spin_orbit_coupling_included": true, "bare_ionisation_energy_eV": 6.17, "bare_electron_affinity_eV": 3.99}, "film": {"formula": "LaB6", "space_group": "Pm-3m", "lattice_lengths_A": [4.148, 4.148, 4.148], "face": "(111)", "cells_in_the_ending": 1, "outer_planes_before_relaxing": "B₃, La at 0.5 Å, B₃ at 1.0 Å, B₃ at 2.4 Å", "on_the_relaxed_bare_face": "each element's outermost atom lies at a depth of 0.0 Å for B and 0.4 Å for La", "note": "The lattice lengths are the unstrained crystal's, and the bare levels the strained film's.", "bare_work_function_eV": 3.81}, "fit": "2 cells of LaB₆(111) on 1 of InGa₃N₄(010), with [10-1] along [001], in 60.5 Å² and 182 atoms; the film is strained by +5.0% and −3.2% in the plane and −0.5% along its normal", "values": {"electron_barrier_eV": -0.01, "hole_barrier_eV": 2.2, "work_of_separation_J_per_m2": 1.68, "shortest_distance_across_A": 1.54, "interface_dipole_eV": -0.16}, "standard_errors": {"electron_barrier_eV": 0.2, "hole_barrier_eV": 0.2, "interface_dipole_eV": 0.2}, "definitions": {"electron_barrier_eV": "The substrate's conduction edge less the Fermi level.", "hole_barrier_eV": "The Fermi level less the substrate's valence edge.", "work_of_separation_J_per_m2": "The energy to part the interface into two relaxed slabs, with the film still strained.", "shortest_distance_across_A": "The shortest distance between an atom of the substrate and one of the film.", "interface_dipole_eV": "How far joining raises the film's levels against the substrate's, from where a common vacuum level puts them.", "standard_errors": "Rough allowances for tied endings, a field in a slab, charge in r²SCAN's bands or a semimetal's gap on the k-mesh. They aren't statistical, and leave out the method's own error."}, "search": ["the learned potential PET-MAD, with D3's dispersion, relaxed 32 placings, and has a work of separation of 1.88 J/m² for this one", "InGa₃N₄ ends, before relaxing and in one cell of its face, in InGa₃N₄, InGa₃N₄ at 1.6 Å", "LaB₆ ends, before relaxing and in one cell of its face, in B₃, La at 0.5 Å, B₃ at 1.0 Å, B₃ at 2.4 Å", "InGa₃N₄'s indices are on its ordered cell's axes, and its (010) is the (11-20) face of its parent wurtzite"], "other_endings": [], "bonding": "shortest distance across 1.54 Å (B–N, the film's atom first); contacts within 1.17 times their covalent radii and 0.7 Å of both atoms' shortest: B–N 5.0 per nm² at 1.54–1.65 Å, B–Ga 3.3 per nm² at 2.09–2.16 Å, B–In 3.3 per nm² at 2.33–2.57 Å, La–N 1.7 per nm² at 2.50 Å, La–Ga 1.7 per nm² at 3.29 Å", "structure": {"cell_A": [[5.677, 0.0, 0.0], [0.051, 10.665, 0.0], [0.0, 0.0, 48.0]], "symbols": "In Ga Ga Ga N N N N In Ga Ga Ga N N N N In Ga Ga Ga N N N N In Ga Ga Ga N N N N In Ga Ga Ga N N N N In Ga Ga Ga N N N N In Ga Ga Ga N N N N In Ga Ga Ga N N N N In Ga Ga Ga N N N N In Ga Ga Ga N N N N In Ga Ga Ga N N N N In Ga Ga Ga N N N N In Ga Ga Ga N N N N In Ga Ga Ga N N N N B B B La B B B B B B La B B B B B B La B B B B B B La B B B B B B La B B B B B B La B B B B B B La B B B B B B La B B B B B B La B B B B B B La B B B", "substrate_atoms": 112, "positions_from_the_learned_potential_A": [[2.76, 5.26, 7.43], [1.18, 2.55, 7.73], [2.64, 10.59, 7.7], [1.16, 7.87, 7.78], [2.9, 3.23, 7.49], [0.99, 0.77, 7.28], [2.8, 8.75, 7.62], [0.87, 6.09, 7.44], [5.63, 0.02, 8.95], [3.83, 8.04, 9.09], [5.7, 5.36, 9.02], [3.82, 2.66, 9.07], [5.69, 8.57, 9.15], [3.92, 6.1, 8.98], [0.02, 3.35, 9.08], [3.65, 0.7, 9.1], [2.88, 5.35, 10.68], [0.97, 2.7, 10.75], [2.79, 0.01, 10.74], [0.98, 7.96, 10.76], [2.87, 3.22, 10.73], [1.02, 0.77, 10.66], [2.85, 8.67, 10.74], [0.86, 6.0, 10.7], [0.0, 0.0, 12.34], [3.82, 8.04, 12.34], [5.67, 5.35, 12.34], [3.78, 2.62, 12.34], [0.04, 8.54, 12.34], [3.91, 6.12, 12.34], [5.66, 3.35, 12.34], [3.67, 0.67, 12.34], [2.87, 5.33, 13.97], [0.95, 2.71, 13.97], [2.81, 0.02, 13.97], [0.97, 7.96, 13.97], [2.86, 3.21, 13.97], [1.05, 0.78, 13.97], [2.85, 8.68, 13.97], [0.86, 6.0, 13.97], [0.0, 0.0, 15.61], [3.82, 8.04, 15.61], [5.67, 5.35, 15.61], [3.78, 2.62, 15.61], [0.04, 8.54, 15.61], [3.91, 6.12, 15.61], [5.66, 3.35, 15.61], [3.67, 0.67, 15.61], [2.87, 5.33, 17.24], [0.95, 2.71, 17.24], [2.81, 0.02, 17.24], [0.97, 7.96, 17.24], [2.86, 3.21, 17.24], [1.05, 0.78, 17.24], [2.85, 8.68, 17.24], [0.86, 6.0, 17.24], [0.0, 0.0, 18.87], [3.82, 8.04, 18.87], [5.67, 5.35, 18.87], [3.78, 2.62, 18.87], [0.04, 8.54, 18.87], [3.91, 6.12, 18.87], [5.66, 3.35, 18.87], [3.67, 0.67, 18.87], [2.87, 5.33, 20.5], [0.95, 2.71, 20.5], [2.81, 0.02, 20.5], [0.97, 7.96, 20.5], [2.86, 3.21, 20.5], [1.05, 0.78, 20.5], [2.85, 8.68, 20.5], [0.86, 6.0, 20.5], [0.0, 0.0, 22.13], [3.82, 8.04, 22.13], [5.67, 5.35, 22.13], [3.78, 2.62, 22.13], [0.04, 8.54, 22.13], [3.91, 6.12, 22.13], [5.66, 3.35, 22.13], [3.67, 0.67, 22.13], [2.87, 5.33, 23.76], [0.95, 2.71, 23.76], [2.81, 0.02, 23.76], [0.97, 7.96, 23.77], [2.86, 3.21, 23.76], [1.05, 0.78, 23.76], [2.85, 8.68, 23.76], [0.86, 6.0, 23.77], [0.03, 0.01, 25.43], [3.84, 8.01, 25.29], [5.67, 5.33, 25.37], [3.78, 2.63, 25.36], [0.06, 8.54, 25.43], [3.89, 6.09, 25.48], [5.64, 3.34, 25.36], [3.71, 0.68, 25.39], [2.88, 5.29, 27.18], [0.87, 2.7, 27.0], [2.88, 0.08, 27.03], [1.04, 7.93, 27.01], [2.76, 3.2, 26.95], [1.1, 0.77, 27.07], [2.85, 8.74, 26.92], [0.89, 6.01, 26.98], [0.27, 0.07, 28.86], [4.06, 8.06, 28.15], [0.07, 5.3, 28.56], [3.66, 2.61, 28.54], [0.12, 8.54, 28.69], [3.87, 6.32, 28.79], [5.46, 3.41, 28.47], [3.89, 0.61, 28.61], [0.54, 3.3, 40.71], [2.6, 7.22, 40.72], [4.61, 3.3, 40.71], [5.43, 6.58, 40.3], [1.72, 4.18, 40.01], [2.58, 5.7, 40.03], [3.43, 4.18, 40.0], [3.44, 5.24, 38.54], [2.57, 3.7, 38.51], [1.72, 5.24, 38.55], [5.41, 3.04, 37.96], [4.55, 6.03, 37.56], [5.43, 7.59, 37.57], [0.62, 6.03, 37.56], [0.62, 7.07, 36.12], [5.42, 5.55, 36.1], [4.55, 7.07, 36.12], [2.58, 4.8, 35.65], [1.73, 7.87, 35.15], [5.41, 4.09, 35.17], [3.46, 7.87, 35.15], [0.6, 3.59, 33.74], [2.59, 7.36, 33.73], [4.54, 3.6, 33.73], [5.42, 6.64, 33.15], [1.71, 4.38, 32.77], [2.58, 5.92, 32.79], [3.45, 4.38, 32.74], [3.43, 5.43, 31.32], [2.57, 3.88, 31.3], [1.68, 5.44, 31.32], [5.51, 3.09, 30.91], [4.48, 6.16, 30.18], [0.04, 7.91, 30.13], [0.55, 6.28, 30.39], [3.4, 8.63, 40.71], [5.41, 1.89, 40.72], [1.8, 8.63, 40.71], [2.57, 1.25, 40.3], [4.58, 9.52, 40.01], [5.4, 0.37, 40.03], [0.62, 9.51, 40.0], [0.63, 10.57, 38.54], [5.44, 9.04, 38.51], [4.59, 10.57, 38.55], [2.59, 8.37, 37.96], [1.69, 0.7, 37.56], [2.56, 2.26, 37.57], [3.43, 0.7, 37.56], [3.43, 1.74, 36.12], [2.56, 0.21, 36.1], [1.69, 1.74, 36.12], [5.44, 10.13, 35.65], [4.53, 2.54, 35.15], [2.61, 9.43, 35.17], [0.59, 2.53, 35.14], [3.46, 8.9, 33.73], [5.38, 2.03, 33.72], [1.73, 8.93, 33.75], [2.55, 1.38, 33.14], [4.57, 9.67, 32.73], [5.33, 0.58, 32.76], [0.62, 9.7, 32.78], [0.61, 0.11, 31.37], [5.5, 9.18, 31.32], [4.5, 0.02, 31.27], [2.59, 8.32, 31.04], [1.76, 0.94, 30.48], [2.58, 2.41, 30.41], [3.41, 0.65, 30.06]], "relaxed_positions_A": [[2.76, 5.26, 7.43], [1.18, 2.55, 7.73], [2.64, 10.59, 7.7], [1.16, 7.87, 7.78], [2.9, 3.23, 7.49], [0.99, 0.77, 7.28], [2.8, 8.75, 7.62], [0.87, 6.09, 7.44], [5.63, 0.02, 8.95], [3.83, 8.04, 9.09], [5.7, 5.36, 9.02], [3.82, 2.66, 9.07], [5.69, 8.57, 9.15], [3.92, 6.1, 8.98], [0.02, 3.35, 9.08], [3.65, 0.7, 9.1], [2.88, 5.35, 10.68], [0.97, 2.7, 10.75], [2.79, 0.01, 10.74], [0.98, 7.96, 10.76], [2.87, 3.22, 10.73], [1.02, 0.77, 10.66], [2.85, 8.67, 10.74], [0.86, 6.0, 10.7], [0.0, 0.0, 12.34], [3.82, 8.04, 12.34], [5.67, 5.35, 12.34], [3.78, 2.62, 12.34], [0.04, 8.54, 12.34], [3.91, 6.12, 12.34], [5.66, 3.35, 12.34], [3.67, 0.67, 12.34], [2.87, 5.33, 13.97], [0.95, 2.71, 13.97], [2.81, 0.02, 13.97], [0.97, 7.96, 13.97], [2.86, 3.21, 13.97], [1.05, 0.78, 13.97], [2.85, 8.68, 13.97], [0.86, 6.0, 13.97], [0.0, 0.0, 15.61], [3.82, 8.04, 15.61], [5.67, 5.35, 15.61], [3.78, 2.62, 15.61], [0.04, 8.54, 15.61], [3.91, 6.12, 15.61], [5.66, 3.35, 15.61], [3.67, 0.67, 15.61], [2.87, 5.33, 17.24], [0.95, 2.71, 17.24], [2.81, 0.02, 17.24], [0.97, 7.96, 17.24], [2.86, 3.21, 17.24], [1.05, 0.78, 17.24], [2.85, 8.68, 17.24], [0.86, 6.0, 17.24], [0.0, 0.0, 18.87], [3.82, 8.04, 18.87], [5.67, 5.35, 18.87], [3.78, 2.62, 18.87], [0.04, 8.54, 18.87], [3.91, 6.12, 18.87], [5.66, 3.35, 18.87], [3.67, 0.67, 18.87], [2.87, 5.33, 20.5], [0.95, 2.71, 20.5], [2.81, 0.02, 20.5], [0.97, 7.96, 20.5], [2.86, 3.21, 20.5], [1.05, 0.78, 20.5], [2.85, 8.68, 20.5], [0.86, 6.0, 20.5], [0.0, 0.0, 22.13], [3.82, 8.04, 22.13], [5.67, 5.35, 22.13], [3.78, 2.62, 22.13], [0.04, 8.54, 22.13], [3.91, 6.12, 22.13], [5.66, 3.35, 22.13], [3.67, 0.67, 22.13], [2.87, 5.33, 23.76], [0.95, 2.71, 23.76], [2.81, 0.02, 23.76], [0.97, 7.96, 23.77], [2.86, 3.21, 23.76], [1.05, 0.78, 23.76], [2.85, 8.68, 23.76], [0.86, 6.0, 23.77], [0.03, 0.01, 25.44], [3.84, 8.01, 25.3], [5.68, 5.33, 25.39], [3.77, 2.64, 25.37], [0.06, 8.53, 25.42], [3.89, 6.09, 25.49], [5.64, 3.34, 25.35], [3.71, 0.69, 25.37], [2.92, 5.31, 27.24], [0.88, 2.71, 27.01], [2.89, 0.08, 27.01], [1.05, 7.93, 27.03], [2.76, 3.22, 26.95], [1.11, 0.78, 27.04], [2.85, 8.74, 26.89], [0.91, 6.0, 26.98], [0.3, 0.09, 28.87], [4.1, 8.08, 28.13], [0.15, 5.29, 28.6], [3.66, 2.58, 28.54], [0.14, 8.54, 28.72], [3.84, 6.39, 28.86], [5.46, 3.41, 28.44], [3.91, 0.6, 28.58], [0.55, 3.23, 40.72], [2.61, 7.15, 40.73], [4.63, 3.23, 40.72], [5.45, 6.51, 40.31], [1.73, 4.11, 40.02], [2.6, 5.63, 40.05], [3.45, 4.11, 40.02], [3.46, 5.17, 38.56], [2.59, 3.63, 38.52], [1.74, 5.17, 38.56], [5.42, 2.97, 37.98], [4.57, 5.96, 37.58], [5.45, 7.52, 37.58], [0.63, 5.96, 37.58], [0.64, 7.0, 36.14], [5.44, 5.48, 36.12], [4.57, 7.0, 36.14], [2.59, 4.73, 35.66], [1.74, 7.81, 35.18], [5.43, 4.03, 35.2], [3.48, 7.81, 35.18], [0.63, 3.52, 33.76], [2.59, 7.32, 33.74], [4.56, 3.55, 33.76], [5.42, 6.61, 33.15], [1.74, 4.33, 32.8], [2.58, 5.89, 32.82], [3.48, 4.37, 32.79], [3.48, 5.39, 31.35], [2.62, 3.83, 31.34], [1.71, 5.4, 31.36], [5.53, 3.08, 30.92], [4.49, 6.23, 30.24], [0.05, 7.84, 30.2], [0.61, 6.23, 30.4], [3.42, 8.56, 40.72], [5.43, 1.82, 40.73], [1.81, 8.56, 40.72], [2.58, 1.18, 40.31], [4.6, 9.45, 40.02], [5.41, 0.3, 40.05], [0.64, 9.44, 40.02], [0.64, 10.5, 38.56], [5.45, 8.97, 38.52], [4.6, 10.5, 38.56], [2.61, 8.3, 37.98], [1.71, 0.63, 37.58], [2.58, 2.19, 37.58], [3.45, 0.63, 37.58], [3.45, 1.67, 36.14], [2.57, 0.14, 36.12], [1.71, 1.66, 36.14], [5.46, 10.06, 35.66], [4.54, 2.48, 35.17], [2.62, 9.36, 35.21], [0.61, 2.46, 35.17], [3.47, 8.86, 33.75], [5.4, 1.99, 33.72], [1.72, 8.87, 33.78], [2.56, 1.32, 33.16], [4.56, 9.65, 32.76], [5.36, 0.55, 32.79], [0.62, 9.65, 32.81], [0.64, 0.09, 31.42], [5.5, 9.13, 31.35], [4.51, -0.03, 31.28], [2.57, 8.34, 31.03], [1.77, 0.9, 30.49], [2.63, 2.38, 30.43], [3.42, 0.62, 30.08]], "largest_force_eV_per_A": 0.042}, "notes_on_the_results": {"warnings": ["The Fermi level has reached r²SCAN's own conduction band, whose carriers hold it back, so the barriers are less sure. The edges are read just behind the relaxed atoms.", "A negative barrier's size isn't reliable, since the edges were corrected after the charge had settled, and the k-mesh misses the band's extremum. It means that there is little or no barrier, and that the other is about the gap."]}, "run_times": ["structure search with the learned potential PET-MAD and D3 (182 atoms): 492 s on 16 vCPUs (AMD EPYC).", "r²SCAN+rVV10 potentials and edges of a bulk crystal in our DFT code (8 atoms): 13 s on 16 vCPUs (AMD EPYC).", "HSE06 band edges of a bulk crystal in our DFT code (8 atoms): 9 s on 16 vCPUs (Intel Xeon).", "r²SCAN+rVV10 relaxation of a slab in our DFT code, 3 runs (70 to 182 atoms): 95 to 1,429 s each on 16 vCPUs (Intel Xeon).", "r²SCAN+rVV10 single point of a slab in our DFT code (182 atoms): 267 s on 60 vCPUs (Intel Xeon).", "r²SCAN+rVV10 single point of a slab in our DFT code, 2 runs (70 to 112 atoms): 81 to 387 s each on 16 vCPUs (Intel Xeon)."]}